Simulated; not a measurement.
{"formula": "WRh4Pt4", "space_group": "I4/mmm", "property": "Bader charges", "method": {"name": "r²SCAN, with Bader's analysis of the density", "program": "our DFT code", "known_error": "In our tests on over 100 crystals, our DFT code's and VASP's mean charges of an element differed by 0.01 e in the median, and by about 0.3 e at most, in perchlorates, where our DFT code's match a calculation with all the electrons."}, "notes": ["A Bader charge is not an oxidation state: in a salt it's usually smaller, and in an alloy it also counts how the atoms share the space.", "Our own script averages the atoms' charges, and gives any maximum of the density on a bond between two like atoms of a non-metal or metalloid to those atoms.", "Electrons between the atoms, as in an electride, count as an atom's unless the density has a maximum there.", "The values leave out spin–orbit coupling."], "structure": {"cell": {"a": 8.197, "c": 3.898}, "sites": [["W", "2a", 0, 0, 0], ["Rh", "8i", 0.3311, 0, 0], ["Pt", "8h", 0.3363, 0.3363, 0]], "relaxed_in": "r²SCAN", "starting_structure": "a guess, made by putting other elements into another crystal's structure, and relaxing or resizing it with learned potentials"}, "values": {"mean_charges_e": {"W": 1.42, "Rh": 0.03, "Pt": -0.38}, "mean_basin_volumes_Å3": {"W": 12.2, "Rh": 14.0, "Pt": 15.7}}, "ground_state": {"method": "r²SCAN", "program": "our DFT code", "energy_above_hull_meV_per_atom": 5, "magnetic_order": "none"}, "run_times": {"this_property": ["Our DFT code, r²SCAN single point with Bader charges (9 atoms, 648 k-points): 28 s on 4 vCPUs (AMD EPYC)."]}}